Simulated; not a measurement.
{"formula": "SrMg3SnN4", "space_group": "I4_1/a", "property": "band gap", "method": {"name": "HSE06, without phonons or spin–orbit coupling, but for the values that name the coupling", "program": "dft", "known_error": "In our tests on 150 semiconductors to which it gave 1 to 4 eV, HSE06 missed the measured gap by 0.3 eV on average, and was up to about 1 eV too narrow in ionic ones."}, "notes": ["The change that spin–orbit coupling makes to the gap is from HSE06 made self-consistent with it.", "Coordinates of k are in the reciprocal axes of the conventional cell."], "values": {"band_gap_eV": 2.58, "gap_type": "direct", "valence_top_at": "Γ", "conduction_bottom_at": "Γ", "least_direct_gap_eV": 2.58, "band_gap_with_spin_orbit_eV": 2.57, "least_direct_gap_with_spin_orbit_eV": 2.57}, "structure": {"origin_choice": 2, "cell": {"a": 12.107, "c": 13.835}, "sites": [["Sr", "16f", 0.245, 0.0002, 0.3125], ["Mg", "16f", 0.0209, 0.4069, 0.8137], ["Mg", "16f", 0.0238, 0.4076, 0.5609], ["Mg", "16f", 0.0241, 0.4117, 0.0642], ["Sn", "16f", 0.024, 0.4119, 0.3113], ["N", "16f", 0.0723, 0.0829, 0.4352], ["N", "16f", 0.0749, 0.0795, 0.1883], ["N", "16f", 0.0761, 0.0789, 0.6867], ["N", "16f", 0.0746, 0.0813, 0.9399]], "relaxed_in": "r²SCAN", "starting_structure": "a guess, made by putting other elements into another crystal's structure, and relaxing or resizing it with learned potentials"}, "ground_state": {"method": "r²SCAN", "program": "dft", "energy_above_hull_meV_per_atom": 0, "band_gap_eV": 1.96, "band_gap_with_spin_orbit_eV": 1.97, "magnetic_order": "none"}, "notes_on_the_results": {"notes": ["The valence bands are as high at a point near k = (0.19, 0.19, 0.45), to within 0.01 eV."]}, "run_times": {"this_property": ["HSE06 single point with band energies, 2 runs (72 atoms): 30 s (4 k-points, bands at 1 k-point) and 69 s (2×2×2 k-mesh, bands at 2 k-points) on 32 vCPUs (Intel Xeon).", "HSE06+SOC single point with band energies (72 atoms, 4 k-points, bands at 1 k-point): 3.5 min on 32 vCPUs (Intel Xeon).", "Together these used 2.8 vCPU-hours."]}}